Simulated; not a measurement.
{"material": "Fm-3m SrSe(100) on P2₁/c La₂SiO₅(010)", "family": "junctions of semiconductors and insulators", "design": {"substrate": "La2SiO5", "film": "SrSe", "fit": 1}, "method": "One abrupt interface between two stoichiometric slabs in vacuum, at 0 K, with the film strained to the substrate. Indices are on the axes of each space group's standard setting. Each crystal was relaxed beforehand in r²SCAN+rVV10 in VASP. The learned potential PET-MAD ranked its faces and endings, and with D3 chose the arrangement, and but for magnetic metals and some other magnets set the film's thinning and inner displacements and each slab's far face, which DFT holds as they are. r²SCAN+rVV10 in our DFT code (PAW, 480 eV, dipole correction) relaxed up to 6 Å on each side of the interface, and the same atoms of each slab alone, for up to three pairs of endings. The values are those of the pair with the highest work of separation less the cost of its two cuts, which is the potential's less what the bare slabs gain in DFT. Band edges are those of the unstrained bulk crystals in HSE06, plus any spin–orbit shift from r²SCAN in VASP, lined up by the atoms' potentials in each slab's middle, and followed to the interface along any field there.", "check_against_measurements": {"summary": "The valence offsets were compared with published measurements on 103 pairs, whatever face was measured, and the conduction offsets on 40, many of them derived from measured gaps. They were 0.91 and 0.93 eV off (root mean square). Half of the valence offsets were within 0.38 eV, but 19 missed by over 1 eV, and the worst by 3.9 eV. Sorted afterwards, those with a face that is said to be made neutral by a partly filled plane, or with a warning of a field, did no better than predicting no change, and those with a gap of over 6 eV were about 1.2 eV off. The work and the dipole are unchecked. About a fifth of the library was added after this comparison: most of its magnets, ordered alloys and semimetals, every crystal of over 24 atoms, and those with Pr, Nd or a noble gas.", "properties": {"valence offset": {"bar": "missed, with a mean error in a change of 0.92 eV, against a bar of 0.35 and 1.76 for predicting no change", "least_change_taken_as_resolved": "0.95 eV"}, "conduction offset": {"bar": "missed, with a mean error in a change of 0.70 eV, against a bar of 0.35 and 1.42 for predicting no change", "least_change_taken_as_resolved": "0.95 eV"}}}, "known_limit": "Our DFT code often warns that a k-mesh, which is shifted off Γ, lacks the crystal's symmetry. For 107 bulk crystals with that warning, the HSE06 gaps were within 0.1 eV of VASP's. Its effect on the slabs is untested.", "warnings": ["Only those faces of La₂SiO₅ that have small cells were tried, so it may have one of lower energy.", "Nothing tests how far the two crystals would react in time, or whether this interface could be grown. Other faces, endings or oxygen contents can give very different values."], "caution": "Some of these results are doubtful; see the notes after them.", "substrate": {"formula": "La2SiO5", "space_group": "P2_1/c", "lattice_lengths_A": [9.279, 7.502, 7.012], "face": "(010)", "cells_in_the_ending": 1, "outer_planes_before_relaxing": "O, La₂O₂ at 0.8 Å, SiO at 1.3 Å, O at 1.6 Å", "on_the_relaxed_bare_face": "each element's outermost atom lies at a depth of 0.0 Å for O, 0.9 Å for La and 1.2 Å for Si", "hse06_gap_eV": 6.24, "r2scan_rvv10_gap_without_spin_orbit_coupling_eV": 5.07, "spin_orbit_coupling_included": true, "bare_ionisation_energy_eV": 6.88, "bare_electron_affinity_eV": 0.64}, "film": {"formula": "SrSe", "space_group": "Fm-3m", "lattice_lengths_A": [6.251, 6.251, 6.251], "face": "(100)", "cells_in_the_ending": 1, "outer_planes_before_relaxing": "SrSe, SrSe at 3.1 Å", "on_the_relaxed_bare_face": "each element's outermost atom lies at a depth of 0.0 Å for Se and 0.1 Å for Sr", "note": "The lattice lengths are the unstrained crystal's, and the bare levels the strained film's.", "hse06_gap_eV": 2.94, "r2scan_rvv10_gap_without_spin_orbit_coupling_eV": 2.6, "spin_orbit_coupling_included": true, "bare_ionisation_energy_eV": 4.82, "bare_electron_affinity_eV": 1.88}, "fit": "10 cells of SrSe(100) on 3 of La₂SiO₅(010), with [01-3] along [101], in 185.0 Å² and 360 atoms; the film is strained by −0.4% and −5.0% in the plane and +0.9% along its normal", "values": {"valence_offset_eV": 2.68, "conduction_offset_eV": -0.63, "work_of_separation_J_per_m2": 0.79, "shortest_distance_across_A": 2.5, "interface_dipole_eV": 0.62, "alignment": "straddling (type I), with the lower conduction edge in SrSe and the higher valence edge in SrSe"}, "standard_errors": {}, "definitions": {"valence_offset_eV": "The film's valence edge less the substrate's.", "conduction_offset_eV": "The film's conduction edge less the substrate's.", "work_of_separation_J_per_m2": "The energy to part the interface into two relaxed slabs, with the film still strained.", "shortest_distance_across_A": "The shortest distance between an atom of the substrate and one of the film.", "interface_dipole_eV": "How far joining raises the film's levels against the substrate's, from where a common vacuum level puts them."}, "search": ["the learned potential PET-MAD, with D3's dispersion, relaxed 32 placings, and has a work of separation of 0.82 J/m² for this one", "La₂SiO₅ ends, before relaxing and in one cell of its face, in O, La₂O₂ at 0.8 Å, SiO at 1.3 Å, O at 1.6 Å", "SrSe ends, before relaxing and in one cell of its face, in SrSe, SrSe at 3.1 Å"], "other_endings": [], "bonding": "shortest distance across 2.50 Å (Sr–O, the film's atom first); contacts within 1.17 times their covalent radii and 0.7 Å of both atoms' shortest: Sr–O 7.0 per nm² at 2.50–2.91 Å, Se–La 3.8 per nm² at 2.97–3.23 Å, Sr–Si 1.1 per nm² at 3.20–3.28 Å, Sr–La 0.5 per nm² at 3.61 Å", "structure": {"cell_A": [[4.05, 8.794, 0.0], [-16.985, 8.794, 0.0], [0.0, 0.0, 50.4]], "symbols": "O La O O La Si O O O O Si La O O La O O La O O La Si O O O O Si La O O La O O La O O La Si O O O O Si La O O La O O La O O La Si O O O O Si La O O La O O La O O La Si O O O O Si La O O La O O La O O La Si O O O O Si La O O La O O La O O La Si O O O O Si La O O La O O La O O La Si O O O O Si La O O La O O La O O La Si O O O O Si La O O La O O La O O La Si O O O O Si La O O La O O La O O La Si O O O O Si La O O La O O La O O La Si O O O O Si La O O La O O La O O La Si O O O O Si La O O La O O La O O La Si O O O O Si La O O La O O La O O La Si O O O O Si La O O La O Sr Se Sr Se Sr Se Sr Se Sr Se Sr Se Sr Se Sr Se Sr Se Sr Se Sr Se Sr Se Sr Se Sr Se Sr Se Sr Se Sr Se Sr Se Sr Se Sr Se Sr Se Sr Se Sr Se Sr Se Sr Se Sr Se Sr Se Sr Se Sr Se Sr Se Sr Se Sr Se Sr Se Sr Se Sr Se Sr Se Sr Se Sr Se Sr Se Sr Se Sr Se Sr Se Sr Se Sr Se Sr Se Sr Se Sr Se Sr Se Sr Se Sr Se Sr Se Sr Se Sr Se Sr Se Sr Se Sr Se Sr Se Sr Se Sr Se Sr Se", "substrate_atoms": 240, "positions_from_the_learned_potential_A": [[-10.25, 12.53, 7.09], [-9.06, 14.27, 8.13], [-3.14, 9.87, 7.87], [-13.0, 7.81, 7.88], [-15.13, 8.63, 7.93], [-10.35, 11.44, 8.24], [-11.22, 15.09, 8.32], [-6.71, 14.22, 8.67], [-9.17, 11.93, 9.3], [-4.68, 11.42, 9.24], [-9.47, 6.11, 9.39], [-4.81, 8.94, 9.56], [-7.18, 9.73, 9.69], [-12.64, 16.5, 9.8], [-6.88, 12.19, 10.08], [-9.12, 5.21, 10.69], [-8.64, 14.05, 10.72], [-10.45, 12.19, 11.45], [-13.08, 7.77, 11.58], [-3.63, 9.79, 11.61], [-8.4, 8.87, 11.63], [-8.85, 15.0, 12.0], [-8.26, 11.36, 12.06], [-5.78, 11.99, 12.32], [-10.1, 14.38, 12.86], [-11.68, 6.22, 13.11], [-7.06, 11.42, 13.17], [-11.58, 8.69, 13.52], [-12.28, 16.59, 13.53], [-6.86, 9.84, 13.57], [-9.48, 5.37, 13.74], [-7.3, 12.38, 14.44], [-10.8, 12.38, 14.48], [-8.93, 14.17, 15.18], [-3.36, 9.84, 15.34], [-12.82, 7.8, 15.38], [-15.08, 8.69, 15.4], [-10.56, 11.42, 15.75], [-11.13, 15.01, 15.8], [-10.65, 5.59, 16.05], [-9.3, 12.0, 16.61], [-4.77, 11.37, 16.86], [-9.38, 6.17, 16.92], [-4.86, 8.9, 17.27], [-7.13, 9.79, 17.28], [-12.54, 16.54, 17.33], [-6.96, 12.22, 17.49], [-9.14, 5.21, 18.19], [-8.6, 14.01, 18.23], [-10.47, 12.22, 18.93], [-13.09, 7.74, 19.09], [-3.62, 9.79, 19.13], [-8.37, 8.9, 19.15], [-8.84, 14.96, 19.5], [-8.27, 11.37, 19.55], [-5.79, 12.0, 19.8], [-10.09, 14.35, 20.37], [-11.68, 6.23, 20.61], [-7.05, 11.41, 20.66], [-11.54, 8.75, 21.06], [-12.19, 16.57, 20.99], [-6.86, 9.85, 21.09], [-9.49, 5.43, 21.16], [-7.27, 12.36, 21.93], [-10.89, 12.35, 22.18], [-8.98, 14.08, 22.6], [-3.25, 9.95, 22.94], [-12.78, 7.73, 22.92], [-15.07, 8.51, 23.0], [-10.5, 11.46, 23.49], [-11.27, 14.79, 23.48], [-10.69, 5.6, 23.54], [-9.14, 12.14, 24.12], [-4.58, 11.33, 24.59], [-9.35, 6.2, 24.28], [-4.75, 8.87, 24.81], [-6.86, 9.87, 24.81], [-12.47, 16.51, 24.98], [-6.77, 12.12, 24.81], [-8.92, 5.21, 25.43], [-0.28, 3.74, 7.09], [0.92, 5.48, 8.13], [-10.16, 9.87, 7.87], [1.03, 7.81, 7.88], [-1.1, 8.63, 7.93], [-0.38, 2.65, 8.24], [-1.25, 6.3, 8.32], [-13.72, 14.22, 8.67], [0.81, 3.13, 9.3], [-11.69, 11.42, 9.24], [-12.43, 14.9, 9.39], [-11.83, 8.94, 9.56], [-14.19, 9.73, 9.69], [-2.66, 7.7, 9.8], [-13.89, 12.19, 10.08], [-12.08, 14.01, 10.69], [1.33, 5.25, 10.72], [-0.47, 3.4, 11.45], [0.95, 7.77, 11.58], [-10.64, 9.79, 11.61], [-15.41, 8.87, 11.63], [1.12, 6.2, 12.0], [-15.27, 11.36, 12.06], [-12.79, 11.99, 12.32], [-0.13, 5.59, 12.86], [2.35, 6.22, 13.11], [-14.07, 11.42, 13.17], [2.44, 8.69, 13.52], [-2.3, 7.8, 13.53], [-13.87, 9.84, 13.57], [-12.44, 14.17, 13.74], [-14.31, 12.38, 14.44], [-0.83, 3.58, 14.48], [1.04, 5.37, 15.18], [-10.37, 9.84, 15.34], [1.2, 7.8, 15.38], [-1.06, 8.69, 15.4], [-0.59, 2.63, 15.75], [-1.16, 6.22, 15.8], [-13.61, 14.38, 16.05], [0.67, 3.2, 16.61], [-11.78, 11.37, 16.86], [-12.34, 14.96, 16.92], [-11.87, 8.9, 17.27], [-14.14, 9.79, 17.28], [-2.57, 7.74, 17.33], [-13.98, 12.22, 17.49], [-12.11, 14.01, 18.19], [1.37, 5.21, 18.23], [-0.5, 3.42, 18.93], [0.94, 7.74, 19.09], [-10.63, 9.79, 19.13], [-15.38, 8.9, 19.15], [1.13, 6.17, 19.5], [-15.28, 11.37, 19.55], [-12.8, 12.0, 19.8], [-0.12, 5.57, 20.38], [2.36, 6.21, 20.56], [-14.07, 11.43, 20.68], [2.49, 8.67, 21.04], [-2.33, 7.81, 21.07], [-13.89, 9.88, 21.17], [-12.44, 14.2, 21.18], [-14.26, 12.43, 21.95], [-1.02, 3.51, 22.1], [1.0, 5.43, 22.6], [-10.29, 9.89, 22.99], [1.04, 7.83, 22.83], [-1.12, 8.65, 23.05], [-0.53, 2.61, 23.34], [-1.22, 6.17, 23.26], [-13.74, 15.23, 23.08], [0.74, 3.37, 24.03], [-11.67, 11.26, 24.62], [-12.67, 15.04, 24.31], [-11.76, 8.78, 24.75], [-14.02, 9.52, 24.84], [-2.71, 7.55, 24.88], [-14.01, 11.8, 24.58], [-13.41, 13.97, 25.27], [-3.24, 12.53, 7.09], [-6.09, 5.48, 8.13], [-0.18, 1.08, 7.87], [-5.99, 7.81, 7.88], [-8.11, 8.63, 7.93], [-3.34, 11.44, 8.24], [-8.26, 6.3, 8.32], [-3.75, 5.42, 8.67], [-2.16, 11.93, 9.3], [-1.72, 2.62, 9.24], [-2.46, 6.11, 9.39], [2.2, 8.94, 9.56], [-0.17, 9.73, 9.69], [-9.67, 7.7, 9.8], [-3.92, 3.39, 10.08], [-2.1, 5.21, 10.69], [-5.68, 5.25, 10.72], [-3.44, 12.19, 11.45], [-6.06, 7.77, 11.58], [-0.67, 1.0, 11.61], [-1.39, 8.87, 11.63], [-5.89, 6.2, 12.0], [-1.24, 11.36, 12.06], [-2.82, 3.19, 12.32], [-7.14, 5.59, 12.86], [-4.66, 6.22, 13.11], [-4.1, 2.63, 13.17], [-4.57, 8.69, 13.52], [-9.31, 7.8, 13.53], [0.15, 9.84, 13.57], [-2.47, 5.37, 13.74], [-4.34, 3.58, 14.44], [-3.79, 12.38, 14.48], [-5.97, 5.37, 15.18], [-0.39, 1.05, 15.34], [-5.81, 7.8, 15.38], [-8.07, 8.69, 15.4], [-3.55, 11.42, 15.75], [-8.17, 6.22, 15.8], [-3.64, 5.59, 16.05], [-2.29, 12.0, 16.61], [-1.8, 2.58, 16.86], [-2.37, 6.17, 16.92], [2.15, 8.9, 17.27], [-0.12, 9.79, 17.28], [-9.58, 7.74, 17.33], [-4.0, 3.42, 17.49], [-2.13, 5.21, 18.19], [-5.64, 5.21, 18.23], [-3.46, 12.22, 18.93], [-6.07, 7.74, 19.09], [-0.66, 0.99, 19.13], [-1.36, 8.9, 19.15], [-5.88, 6.17, 19.5], [-1.26, 11.37, 19.55], [-2.83, 3.2, 19.8], [-7.15, 5.59, 20.34], [-4.68, 6.22, 20.61], [-4.09, 2.58, 20.65], [-4.54, 8.74, 21.05], [-9.35, 7.87, 21.05], [0.16, 9.82, 21.07], [-2.49, 5.38, 21.17], [-4.36, 3.51, 21.94], [-3.85, 12.44, 22.16], [-6.03, 5.43, 22.59], [-0.25, 1.05, 22.88], [-5.74, 7.84, 22.94], [-8.03, 8.8, 23.06], [-3.46, 11.51, 23.42], [-8.22, 6.36, 23.11], [-3.73, 5.56, 23.41], [-6.24, 3.42, 24.19], [-1.61, 2.35, 24.56], [-2.46, 6.06, 24.33], [2.24, 8.74, 24.65], [0.06, 9.65, 24.9], [-9.59, 7.7, 24.85], [-3.84, 3.2, 24.54], [-2.35, 4.94, 25.46], [-6.48, 6.99, 43.23], [-6.84, 3.92, 43.31], [-6.84, 3.92, 40.16], [-6.48, 6.99, 40.14], [-6.48, 6.99, 37.01], [-6.85, 3.91, 37.01], [-6.85, 3.91, 33.85], [-6.48, 6.99, 33.85], [-6.46, 6.86, 30.67], [-6.87, 3.88, 30.74], [-7.22, 3.84, 26.63], [-6.29, 6.9, 27.17], [-9.07, 10.51, 43.23], [-9.43, 7.43, 43.31], [-9.43, 7.43, 40.16], [-9.07, 10.51, 40.14], [-9.07, 10.51, 37.01], [-9.44, 7.43, 37.01], [-9.44, 7.43, 33.85], [-9.07, 10.51, 33.85], [-9.1, 10.45, 30.72], [-9.41, 7.37, 30.6], [-9.3, 7.13, 27.35], [-9.17, 10.44, 27.49], [-5.75, 13.15, 43.23], [-6.11, 10.07, 43.31], [-6.11, 10.07, 40.16], [-5.75, 13.15, 40.14], [-5.75, 13.15, 37.01], [-6.12, 10.07, 37.01], [-6.12, 10.07, 33.85], [-5.75, 13.15, 33.85], [-5.73, 13.08, 30.78], [-6.16, 9.96, 30.84], [-6.33, 9.84, 27.9], [-5.98, 12.79, 27.81], [-14.97, 11.39, 43.23], [-15.34, 8.31, 43.31], [-15.34, 8.31, 40.16], [-14.97, 11.39, 40.14], [-14.98, 11.39, 37.01], [-15.34, 8.31, 37.01], [-15.34, 8.31, 33.85], [-14.98, 11.39, 33.85], [-15.02, 11.43, 30.67], [-15.32, 8.39, 30.66], [-15.29, 8.43, 27.06], [-14.95, 11.53, 27.48], [-11.65, 14.03, 43.23], [-12.02, 10.95, 43.31], [-12.02, 10.95, 40.16], [-11.65, 14.03, 40.14], [-11.66, 14.03, 37.01], [-12.02, 10.95, 37.01], [-12.02, 10.95, 33.85], [-11.66, 14.03, 33.85], [-11.65, 14.13, 30.8], [-12.04, 10.98, 30.75], [-11.96, 11.17, 27.75], [-11.53, 14.17, 27.8], [-12.38, 7.87, 43.23], [-8.7, 13.59, 43.31], [-8.7, 13.59, 40.16], [-12.38, 7.87, 40.14], [-12.39, 7.87, 37.01], [-8.7, 13.59, 37.01], [-8.7, 13.59, 33.85], [-12.39, 7.87, 33.85], [-12.39, 7.88, 30.69], [-8.7, 13.57, 30.84], [-8.78, 13.55, 27.89], [-12.3, 7.83, 27.53], [-0.57, 6.12, 43.23], [-0.94, 3.04, 43.31], [-0.94, 3.04, 40.16], [-0.57, 6.11, 40.14], [-0.58, 6.11, 37.01], [-0.94, 3.03, 37.01], [-0.94, 3.03, 33.85], [-0.58, 6.11, 33.85], [-0.54, 6.13, 30.67], [-0.96, 3.09, 30.62], [-0.98, 3.35, 26.99], [-0.3, 6.26, 27.59], [2.75, 8.75, 43.23], [2.38, 5.68, 43.31], [2.38, 5.68, 40.16], [2.74, 8.75, 40.14], [2.74, 8.75, 37.01], [2.38, 5.67, 37.01], [2.38, 5.67, 33.85], [2.74, 8.75, 33.85], [2.75, 8.83, 30.66], [2.41, 5.72, 30.74], [2.58, 5.78, 27.61], [2.72, 8.98, 27.57], [-3.16, 9.63, 43.23], [-3.52, 6.56, 43.31], [-3.53, 6.56, 40.16], [-3.16, 9.63, 40.14], [-3.16, 9.63, 37.01], [-3.53, 6.55, 37.01], [-3.53, 6.55, 33.85], [-3.16, 9.63, 33.85], [-3.16, 9.64, 30.67], [-3.51, 6.54, 30.65], [-3.3, 6.42, 27.47], [-3.36, 9.62, 27.52], [-3.89, 3.48, 43.23], [-0.21, 9.19, 43.31], [-0.21, 9.19, 40.16], [-3.89, 3.48, 40.14], [-3.9, 3.47, 37.01], [-0.21, 9.19, 37.01], [-0.21, 9.19, 33.85], [-3.9, 3.47, 33.85], [-3.92, 3.46, 30.64], [-0.22, 9.21, 30.69], [-0.35, 9.25, 27.45], [-4.17, 3.44, 27.54]], "relaxed_positions_A": [[-10.25, 12.53, 7.09], [-9.06, 14.27, 8.13], [-3.14, 9.87, 7.87], [-13.0, 7.81, 7.88], [-15.13, 8.63, 7.93], [-10.35, 11.44, 8.24], [-11.22, 15.09, 8.32], [-6.71, 14.22, 8.67], [-9.17, 11.93, 9.3], [-4.68, 11.42, 9.24], [-9.47, 6.11, 9.39], [-4.81, 8.94, 9.56], [-7.18, 9.73, 9.69], [-12.64, 16.5, 9.8], [-6.88, 12.19, 10.08], [-9.12, 5.21, 10.69], [-8.64, 14.05, 10.72], [-10.45, 12.19, 11.45], [-13.08, 7.77, 11.58], [-3.63, 9.79, 11.61], [-8.4, 8.87, 11.63], [-8.85, 15.0, 12.0], [-8.26, 11.36, 12.06], [-5.78, 11.99, 12.32], [-10.1, 14.38, 12.86], [-11.68, 6.22, 13.11], [-7.06, 11.42, 13.17], [-11.58, 8.69, 13.52], [-12.28, 16.59, 13.53], [-6.86, 9.84, 13.57], [-9.48, 5.37, 13.74], [-7.3, 12.38, 14.44], [-10.8, 12.38, 14.48], [-8.93, 14.17, 15.18], [-3.36, 9.84, 15.34], [-12.82, 7.8, 15.38], [-15.08, 8.69, 15.4], [-10.56, 11.42, 15.75], [-11.13, 15.01, 15.8], [-10.65, 5.59, 16.05], [-9.3, 12.0, 16.61], [-4.77, 11.37, 16.86], [-9.38, 6.17, 16.92], [-4.86, 8.9, 17.27], [-7.13, 9.79, 17.28], [-12.54, 16.54, 17.33], [-6.96, 12.22, 17.49], [-9.14, 5.21, 18.19], [-8.6, 14.01, 18.23], [-10.47, 12.22, 18.93], [-13.09, 7.74, 19.09], [-3.62, 9.79, 19.13], [-8.37, 8.9, 19.15], [-8.84, 14.96, 19.5], [-8.27, 11.37, 19.55], [-5.79, 12.0, 19.8], [-10.09, 14.34, 20.36], [-11.68, 6.23, 20.61], [-7.05, 11.41, 20.67], [-11.54, 8.74, 21.05], [-12.19, 16.57, 20.98], [-6.86, 9.85, 21.1], [-9.5, 5.42, 21.18], [-7.26, 12.37, 21.93], [-10.89, 12.35, 22.15], [-8.99, 14.08, 22.6], [-3.25, 9.95, 22.91], [-12.8, 7.72, 22.92], [-15.08, 8.5, 23.0], [-10.5, 11.46, 23.46], [-11.27, 14.79, 23.49], [-10.72, 5.61, 23.55], [-9.16, 12.15, 24.1], [-4.57, 11.33, 24.6], [-9.38, 6.2, 24.3], [-4.75, 8.87, 24.81], [-6.86, 9.89, 24.76], [-12.48, 16.52, 24.99], [-6.77, 12.13, 24.81], [-8.99, 5.2, 25.46], [-0.28, 3.74, 7.09], [0.92, 5.48, 8.13], [-10.16, 9.87, 7.87], [1.03, 7.81, 7.88], [-1.1, 8.63, 7.93], [-0.38, 2.65, 8.24], [-1.25, 6.3, 8.32], [-13.72, 14.22, 8.67], [0.81, 3.13, 9.3], [-11.69, 11.42, 9.24], [-12.43, 14.9, 9.39], [-11.83, 8.94, 9.56], [-14.19, 9.73, 9.69], [-2.66, 7.7, 9.8], [-13.89, 12.19, 10.08], [-12.08, 14.01, 10.69], [1.33, 5.25, 10.72], [-0.47, 3.4, 11.45], [0.95, 7.77, 11.58], [-10.64, 9.79, 11.61], [-15.41, 8.87, 11.63], [1.12, 6.2, 12.0], [-15.27, 11.36, 12.06], [-12.79, 11.99, 12.32], [-0.13, 5.59, 12.86], [2.35, 6.22, 13.11], [-14.07, 11.42, 13.17], [2.44, 8.69, 13.52], [-2.3, 7.8, 13.53], [-13.87, 9.84, 13.57], [-12.44, 14.17, 13.74], [-14.31, 12.38, 14.44], [-0.83, 3.58, 14.48], [1.04, 5.37, 15.18], [-10.37, 9.84, 15.34], [1.2, 7.8, 15.38], [-1.06, 8.69, 15.4], [-0.59, 2.63, 15.75], [-1.16, 6.22, 15.8], [-13.61, 14.38, 16.05], [0.67, 3.2, 16.61], [-11.78, 11.37, 16.86], [-12.34, 14.96, 16.92], [-11.87, 8.9, 17.27], [-14.14, 9.79, 17.28], [-2.57, 7.74, 17.33], [-13.98, 12.22, 17.49], [-12.11, 14.01, 18.19], [1.37, 5.21, 18.23], [-0.5, 3.42, 18.93], [0.94, 7.74, 19.09], [-10.63, 9.79, 19.13], [-15.38, 8.9, 19.15], [1.13, 6.17, 19.5], [-15.28, 11.37, 19.55], [-12.8, 12.0, 19.8], [-0.12, 5.56, 20.37], [2.36, 6.22, 20.57], [-14.07, 11.42, 20.68], [2.48, 8.66, 21.05], [-2.32, 7.81, 21.05], [-13.89, 9.88, 21.17], [-12.44, 14.19, 21.2], [-14.25, 12.42, 21.96], [-1.01, 3.52, 22.08], [1.0, 5.43, 22.59], [-10.29, 9.89, 22.96], [1.04, 7.84, 22.85], [-1.12, 8.65, 23.07], [-0.53, 2.62, 23.32], [-1.21, 6.17, 23.28], [-13.74, 15.22, 23.08], [0.73, 3.39, 24.01], [-11.69, 11.25, 24.59], [-12.68, 15.04, 24.32], [-11.78, 8.79, 24.73], [-14.04, 9.53, 24.82], [-2.71, 7.57, 24.88], [-14.01, 11.82, 24.6], [-13.43, 13.99, 25.29], [-3.24, 12.53, 7.09], [-6.09, 5.48, 8.13], [-0.18, 1.08, 7.87], [-5.99, 7.81, 7.88], [-8.11, 8.63, 7.93], [-3.34, 11.44, 8.24], [-8.26, 6.3, 8.32], [-3.75, 5.42, 8.67], [-2.16, 11.93, 9.3], [-1.72, 2.62, 9.24], [-2.46, 6.11, 9.39], [2.2, 8.94, 9.56], [-0.17, 9.73, 9.69], [-9.67, 7.7, 9.8], [-3.92, 3.39, 10.08], [-2.1, 5.21, 10.69], [-5.68, 5.25, 10.72], [-3.44, 12.19, 11.45], [-6.06, 7.77, 11.58], [-0.67, 1.0, 11.61], [-1.39, 8.87, 11.63], [-5.89, 6.2, 12.0], [-1.24, 11.36, 12.06], [-2.82, 3.19, 12.32], [-7.14, 5.59, 12.86], [-4.66, 6.22, 13.11], [-4.1, 2.63, 13.17], [-4.57, 8.69, 13.52], [-9.31, 7.8, 13.53], [0.15, 9.84, 13.57], [-2.47, 5.37, 13.74], [-4.34, 3.58, 14.44], [-3.79, 12.38, 14.48], [-5.97, 5.37, 15.18], [-0.39, 1.05, 15.34], [-5.81, 7.8, 15.38], [-8.07, 8.69, 15.4], [-3.55, 11.42, 15.75], [-8.17, 6.22, 15.8], [-3.64, 5.59, 16.05], [-2.29, 12.0, 16.61], [-1.8, 2.58, 16.86], [-2.37, 6.17, 16.92], [2.15, 8.9, 17.27], [-0.12, 9.79, 17.28], [-9.58, 7.74, 17.33], [-4.0, 3.42, 17.49], [-2.13, 5.21, 18.19], [-5.64, 5.21, 18.23], [-3.46, 12.22, 18.93], [-6.07, 7.74, 19.09], [-0.66, 0.99, 19.13], [-1.36, 8.9, 19.15], [-5.88, 6.17, 19.5], [-1.26, 11.37, 19.55], [-2.83, 3.2, 19.8], [-7.15, 5.57, 20.34], [-4.68, 6.23, 20.62], [-4.09, 2.59, 20.66], [-4.55, 8.74, 21.06], [-9.35, 7.86, 21.03], [0.16, 9.82, 21.08], [-2.5, 5.38, 21.19], [-4.35, 3.52, 21.94], [-3.86, 12.45, 22.15], [-6.03, 5.44, 22.61], [-0.25, 1.06, 22.86], [-5.76, 7.84, 22.93], [-8.04, 8.79, 23.08], [-3.47, 11.51, 23.4], [-8.24, 6.35, 23.13], [-3.72, 5.58, 23.4], [-6.24, 3.43, 24.16], [-1.6, 2.36, 24.54], [-2.46, 6.07, 24.34], [2.25, 8.76, 24.66], [0.06, 9.68, 24.88], [-9.62, 7.71, 24.86], [-3.84, 3.21, 24.55], [-2.37, 4.95, 25.49], [-6.48, 6.99, 43.25], [-6.85, 3.92, 43.34], [-6.85, 3.92, 40.19], [-6.48, 6.99, 40.16], [-6.49, 6.99, 37.03], [-6.85, 3.91, 37.03], [-6.85, 3.91, 33.88], [-6.49, 6.99, 33.88], [-6.47, 6.85, 30.78], [-6.88, 3.89, 30.76], [-7.25, 3.82, 26.61], [-6.28, 6.91, 26.87], [-9.07, 10.51, 43.25], [-9.44, 7.43, 43.34], [-9.44, 7.43, 40.19], [-9.07, 10.51, 40.16], [-9.08, 10.51, 37.03], [-9.44, 7.43, 37.03], [-9.44, 7.43, 33.88], [-9.08, 10.51, 33.88], [-9.11, 10.45, 30.75], [-9.41, 7.37, 30.59], [-9.31, 7.11, 27.36], [-9.17, 10.43, 27.5], [-5.75, 13.15, 43.25], [-6.12, 10.07, 43.34], [-6.12, 10.07, 40.19], [-5.75, 13.15, 40.16], [-5.76, 13.14, 37.03], [-6.12, 10.07, 37.03], [-6.12, 10.07, 33.88], [-5.76, 13.14, 33.88], [-5.74, 13.07, 30.82], [-6.16, 9.94, 30.86], [-6.34, 9.8, 27.91], [-5.99, 12.76, 27.84], [-14.98, 11.39, 43.25], [-15.34, 8.31, 43.34], [-15.34, 8.31, 40.19], [-14.98, 11.39, 40.16], [-14.98, 11.39, 37.03], [-15.35, 8.31, 37.03], [-15.35, 8.31, 33.88], [-14.98, 11.39, 33.88], [-15.03, 11.43, 30.7], [-15.32, 8.38, 30.66], [-15.3, 8.44, 27.08], [-14.96, 11.53, 27.5], [-11.66, 14.03, 43.25], [-12.02, 10.95, 43.34], [-12.02, 10.95, 40.19], [-11.66, 14.03, 40.16], [-11.66, 14.02, 37.03], [-12.03, 10.95, 37.03], [-12.03, 10.95, 33.88], [-11.66, 14.02, 33.88], [-11.65, 14.13, 30.82], [-12.04, 10.97, 30.78], [-11.97, 11.14, 27.8], [-11.53, 14.16, 27.81], [-12.39, 7.87, 43.25], [-8.7, 13.59, 43.34], [-8.71, 13.59, 40.19], [-12.39, 7.87, 40.16], [-12.39, 7.87, 37.03], [-8.71, 13.58, 37.03], [-8.71, 13.58, 33.88], [-12.39, 7.87, 33.88], [-12.39, 7.88, 30.72], [-8.7, 13.57, 30.85], [-8.78, 13.53, 27.9], [-12.31, 7.81, 27.52], [-0.58, 6.11, 43.25], [-0.94, 3.04, 43.34], [-0.94, 3.04, 40.19], [-0.58, 6.11, 40.16], [-0.58, 6.11, 37.03], [-0.95, 3.03, 37.03], [-0.95, 3.03, 33.88], [-0.58, 6.11, 33.88], [-0.55, 6.13, 30.7], [-0.97, 3.09, 30.63], [-1.0, 3.35, 27.01], [-0.32, 6.26, 27.59], [2.74, 8.75, 43.25], [2.38, 5.67, 43.34], [2.37, 5.67, 40.19], [2.74, 8.75, 40.16], [2.74, 8.75, 37.03], [2.37, 5.67, 37.03], [2.37, 5.67, 33.88], [2.74, 8.75, 33.88], [2.75, 8.83, 30.7], [2.4, 5.72, 30.76], [2.57, 5.79, 27.64], [2.71, 8.97, 27.59], [-3.17, 9.63, 43.25], [-3.53, 6.55, 43.34], [-3.53, 6.55, 40.19], [-3.17, 9.63, 40.16], [-3.17, 9.63, 37.03], [-3.54, 6.55, 37.03], [-3.54, 6.55, 33.88], [-3.17, 9.63, 33.88], [-3.17, 9.64, 30.7], [-3.52, 6.55, 30.64], [-3.33, 6.41, 27.48], [-3.38, 9.6, 27.54], [-3.9, 3.48, 43.25], [-0.21, 9.19, 43.34], [-0.21, 9.19, 40.19], [-3.9, 3.47, 40.16], [-3.9, 3.47, 37.03], [-0.22, 9.19, 37.03], [-0.22, 9.19, 33.88], [-3.9, 3.47, 33.88], [-3.93, 3.46, 30.67], [-0.23, 9.2, 30.7], [-0.37, 9.25, 27.45], [-4.2, 3.44, 27.56]], "largest_force_eV_per_A": 0.029}, "notes_on_the_results": {"warnings": ["The joined cell has rearranged, moving an atom of O in La₂SiO₅ by 1.4 Å, and another search could end elsewhere."]}, "run_times": ["structure search with the learned potential PET-MAD and D3 (360 atoms): 898 s on 16 vCPUs (AMD EPYC).", "r²SCAN+rVV10 potentials and edges of a bulk crystal in our DFT code, 2 runs (2 to 32 atoms): 7 to 19 s each on 16 vCPUs (Intel Xeon).", "HSE06 band edges of a bulk crystal in our DFT code (32 atoms): 12 s on 60 vCPUs (AMD EPYC).", "HSE06 band edges of a bulk crystal in our DFT code (2 atoms): 6 s on 16 vCPUs (AMD EPYC).", "r²SCAN+rVV10 relaxation of a slab in our DFT code (360 atoms): 3,788 s on 60 vCPUs (Intel Xeon).", "r²SCAN+rVV10 single point of a slab in our DFT code (360 atoms): 473 s on 60 vCPUs (Intel Xeon).", "r²SCAN+rVV10 relaxation of a slab in our DFT code, 2 runs (120 to 240 atoms): 150 to 387 s each on 16 vCPUs (Intel Xeon).", "r²SCAN+rVV10 single point of a slab in our DFT code, 2 runs (120 to 240 atoms): 165 to 203 s each on 16 vCPUs (Intel Xeon)."]}